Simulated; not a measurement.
{"series": "Local modes of O_P–O_P(+2) across hosts", "what_changes": "the host", "about": "These values are gathered from the members' own records, and the series may have further members that aren't given here. A pair of members is compared in the methods that have both. The methods disagree on it if two put it in opposite orders, each by more than any stated margin, and it's otherwise too close to tell if one is within that margin. Signs are counted likewise. A percentage is null where the mean size is within the margin. Agreement between methods doesn't show that they're right.", "quantities": [{"quantity": "the harmonic wavenumber of the highest local vibrational mode of the defect's light atoms and their neighbours, in cm⁻¹", "methods_and_checks": ["Plane-wave PAW DFT in VASP, by finite displacements, in cells of 64 to 224 sites. Each method relaxes the defect itself, on one fixed lattice. A mode counts as local only outside the host's phonon bands, so a defect with none may still vibrate faster than one whose mode lies in a gap between them. Another method's value is for the mode that is highest in r²SCAN, though it may not be that method's own highest. It's r²SCAN's value times their ratio, which may be from a smaller cell or fewer k-points. A small v is a vacancy. For modes of heavier atoms, r²SCAN passed a check against 45 measured lines in semiconductors, with none in an oxide. It found no mode for one. Its harmonic values of the rest were 2.0% off on average and 9% at worst, and its changes between defects in one host were 8% off, with the right sign in 269 of the 270 that were over 3%. HSE06 was about 2% off, and PBEsol and RPBE 3 to 4% too low."], "members": [{"member": "zinc-blende GaP", "note": "In r²SCAN it lies 15% above the host's phonon bands. The light atom with the largest share is O (44%), which is nearest to Ga at 1.99 Å and Ga at 2.03 Å.", "r²SCAN": 459.0, "HSE06": 456.0, "PBEsol": 435.0, "RPBE": 419.0}, {"member": "zinc-blende InP", "note": "In r²SCAN it lies 22% above the host's phonon bands. The light atom with the largest share is O (47%), which is nearest to In at 2.19 Å and In at 2.22 Å. Its form may be metastable in r²SCAN.", "r²SCAN": 418.0, "HSE06": 429.0, "PBEsol": 401.0}], "agreement": {"margin": 10.0, "all methods": {"on_each_member's_sign": {"agree": 2, "disagree": 0}, "on_each_pair's_order": {"agree": 1, "disagree": 0}}, "HSE06 against r²SCAN": {"on_each_member's_sign": {"agree": 2, "disagree": 0}, "on_each_pair's_order": {"agree": 1, "disagree": 0}, "mean_difference": 4.0, "mean_absolute_difference_as_percent_of_the_mean_size": 1.6, "mean_absolute_difference_in_changes_between_members_as_percent_of_their_mean_size": 34.1}, "PBEsol against r²SCAN": {"on_each_member's_sign": {"agree": 2, "disagree": 0}, "on_each_pair's_order": {"agree": 1, "disagree": 0}, "mean_difference": -20.5, "mean_absolute_difference_as_percent_of_the_mean_size": 4.7, "mean_absolute_difference_in_changes_between_members_as_percent_of_their_mean_size": 17.1}}}]}